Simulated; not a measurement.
{"title": "Ordered monolayers of R–SH (R = octyl) on bare Cu₂O(111)", "method": "Plane-wave PAW DFT in VASP 6.6.1, at 0 K with no vibrations. rev-vdW-DF2 relaxed the structures, and r²SCAN+rVV10, optB88-vdW and BEEF-vdW are single points on those. The three vdW-DFs use VASP's recommended PAW datasets at 500 eV, and r²SCAN+rVV10 harder ones at 600 eV. The single points have real-space projectors, a dipole correction and on a metal a finer mesh of k-points than the relaxations. Smearing is Gaussian, of 0.15 eV on a metal and otherwise 0.03, and energies are extrapolated to none. At each density, rigid molecules with extended chains were packed from random starts, the learned potential PET-MAD-S with D3 relaxed and varied the best of those, and DFT relaxed the lowest few. The free molecule is the lowest of up to four conformers, with its chain extended. A second search on the potential began from the lowest arrangements of the heads and their protons that it had found with ethyl tails.", "known_errors": "This kind of calculation missed our marks against measured monolayers, each of which was compared at its measured density, or else at the one with the lowest energy per molecule. For 33 layers the change of work function was off by 0.5 to 0.6 eV (69 to 87%, by the functional), mostly too negative, which is about as poor as guessing one value. Only 8 of those were measured from a clean face, and there rev-vdW-DF2 was off by 0.4 eV (56%). The tilts of 22 were off by 23° (109%), mostly too large. The thicknesses of 13 were off by 18%, and the densities of 18 by 19%, both mostly too small. The energies are unchecked. A second, harder search of 55 random layers found a packing over 0.1 eV lower for 3 of them, by up to 0.3 eV (16%). It moved their changes of work function, which depend strongly on the packing, by about 0.14 eV (12%) on average, and by up to 1.6 eV. Finer k-points moved 16 layers' energies by at most 0.02 eV (0.3% on average). The layer is a perfect crystal with at most three molecules in its cell, on a flat face. So small a cell can space the heads unevenly, which overstates a layer's crowding. A real layer has disordered chains, domains and pinholes, and may rebuild the face, as thiolates do on Cu, Ag and Au by binding adatoms. The search started from the stated form of the head, with acidic protons free to move, so another form may be lower. No barrier to forming the layer, or to its falling apart, was calculated. The energies leave out the entropy that a gas loses on binding, and any solvent, so they don't by themselves say which density forms. ", "face": {"name": "bare Cu₂O(111)", "made": "The slab was cut from the bulk crystal, with 4 trilayers, of which the lowest 2 are held. Its back is bare and relaxed. It keeps the lattice constants of r²SCAN+rVV10, and was relaxed again in each layer's own cell.", "reference": "In some cells the clean face takes another form, which in rev-vdW-DF2 lowers its energy by 0.13 eV per nm², and changes its work function by -0.13 eV. The energies and changes of work function all count from that form, whose gain per area and vacuum level are from runs in one such cell.", "caveat": "This is the stoichiometric face, whose singly bonded Cu have sunk sideways, 1.6 Å from their sites, and move easily. A face without them may be more stable, and wasn't tried."}, "molecule": {"formula": "C₈H₁₈S", "smiles": "SCCCCCCCC", "R": "octyl"}, "equation": "R–SH → RS* + H*", "notation": "* marks what is on the face, and a negative energy is downhill from the clean face and the gas. The H* is on one of the face's anions. A tilt is from the face's normal, and the thickness runs from the clean face's highest atom to each molecule's highest, both other than H, and is averaged over the cell's molecules. The change of work function is that of the vacuum level over the face, against that under the slab. It leaves out band bending.", "layers": [{"molecules_per_nm²": 4.84, "area_per_molecule_Å²": 20.7, "molecules_in_the_cell": 3, "k_points": "2×3", "energy_of_the_equation_per_molecule_eV": {"rev-vdW-DF2": -2.24, "r²SCAN+rVV10": -2.38, "optB88-vdW": -2.55, "BEEF-vdW": -1.88}, "energy_per_area_in_rev-vdW-DF2_eV_per_nm²": -10.9, "change_of_work_function_eV": {"rev-vdW-DF2": -1.52, "r²SCAN+rVV10": -1.54, "optB88-vdW": -1.52, "BEEF-vdW": -1.42}, "tilt_of_each_tail_degrees": [31, 32, 36], "thickness_Å": 10.1, "gauche_bonds_within_the_cell's_tails": 0, "each_molecule's_bonds_to_the_face_Å": ["S–Cu 2.16, S–Cu 2.17", "S–Cu 2.15, S–Cu 2.16", "S–Cu 2.13, S–Cu 2.19"], "packings_relaxed_with_the_potential": 440, "DFT's_other_packings_above_it_eV_per_molecule": [0.07, 0.08, 0.17], "doubts": ["Some of these results are doubtful; see the notes after them."], "notes_on_the_results": {"doubts": ["The molecules have pulled 2 Cu a cell out of the face, so they may go on to etch it."]}}, {"molecules_per_nm²": 3.23, "area_per_molecule_Å²": 31.0, "molecules_in_the_cell": 1, "k_points": "3×3", "energy_of_the_equation_per_molecule_eV": {"rev-vdW-DF2": -2.24, "r²SCAN+rVV10": -2.43, "optB88-vdW": -2.52, "BEEF-vdW": -1.98}, "energy_per_area_in_rev-vdW-DF2_eV_per_nm²": -7.2, "change_of_work_function_eV": {"rev-vdW-DF2": -1.18, "r²SCAN+rVV10": -1.15, "optB88-vdW": -1.18, "BEEF-vdW": -1.06}, "tilt_of_each_tail_degrees": [50], "thickness_Å": 7.9, "gauche_bonds_within_the_cell's_tails": 0, "each_molecule's_bonds_to_the_face_Å": ["S–Cu 2.17, S–Cu 2.20"], "packings_relaxed_with_the_potential": 183, "DFT's_other_packings_above_it_eV_per_molecule": [0.0, 0.08], "notes_on_the_results": {"doubts": ["One of the face's Cu has moved by 1.5 Å under the layer, and the values include that change of the face."]}}], "between_the_densities": {"molecules_per_nm²_with_the_lowest_energy_per_molecule": {"rev-vdW-DF2": 4.84, "r²SCAN+rVV10": 3.23, "optB88-vdW": 4.84, "BEEF-vdW": 3.23}, "one_density_is_within_0.05_eV_of_the_lowest_in_every_method": true, "energy_of_each_added_molecule_eV": {"from 3.23 to 4.84 per nm²": {"rev-vdW-DF2": -2.2, "r²SCAN+rVV10": -2.3, "optB88-vdW": -2.6, "BEEF-vdW": -1.7}}, "note": "An added molecule's energy is a small difference between two layers, which magnifies their errors several times."}, "structure_of_one_layer": {"molecules_per_nm²": 4.84, "cell_Å": [[0.0, 10.362, 0.0], [-5.982, 0.0, 0.0], [0.0, 0.0, 42.0]], "atoms_Å": ["O -5.47 6.92 1.00 held", "Cu -2.01 4.68 2.22 held", "Cu -0.87 7.84 1.72 held", "Cu -4.03 7.78 1.63 held", "Cu -5.60 5.26 1.69 held", "O -2.49 8.65 2.11 held", "O -3.14 5.58 3.47 held", "Cu -2.94 8.86 3.91 held", "Cu -4.65 6.40 4.16 held", "Cu -1.66 6.41 4.21 held", "Cu -0.22 9.05 4.25 held", "O -0.15 7.29 4.84 held", "O -3.23 9.01 5.77", "Cu -0.26 7.25 6.69", "Cu -4.71 9.87 6.51", "Cu -1.73 9.89 6.47", "Cu -3.26 7.29 6.47", "O -3.24 5.60 7.22", "O -0.38 7.18 8.56", "Cu -3.44 5.29 9.07", "Cu -0.33 9.65 11.03", "Cu -4.71 7.99 8.99", "Cu 1.04 6.52 11.27", "O -2.97 8.68 9.31", "O -2.48 1.74 1.00 held", "Cu -5.00 9.86 2.22 held", "Cu -3.86 2.66 1.72 held", "Cu -1.04 2.60 1.63 held", "Cu -2.60 0.08 1.69 held", "O -5.48 3.47 2.11 held", "O -0.15 0.39 3.47 held", "Cu -5.93 3.68 3.91 held", "Cu -1.66 1.22 4.16 held", "Cu -4.65 1.23 4.21 held", "Cu -3.21 3.87 4.25 held", "O -3.14 2.11 4.84 held", "O -0.25 3.85 5.76", "Cu -3.20 2.04 6.70", "Cu -1.77 4.71 6.44", "Cu -4.70 4.70 6.45", "Cu -0.22 2.12 6.50", "O -0.23 0.36 7.20", "O -3.26 1.99 8.56", "Cu 0.01 11.16 9.01", "Cu -4.82 3.12 8.71", "Cu -1.76 3.12 8.72", "Cu -3.10 10.51 8.81", "O -0.33 4.22 9.18", "S 0.10 11.77 11.09", "C 1.81 11.58 11.79", "C 1.76 11.80 13.30", "C 3.11 11.51 13.97", "C 3.12 11.80 15.47", "C 4.46 11.49 16.13", "C 4.51 11.85 17.62", "C 5.86 11.52 18.27", "C 5.93 11.90 19.75", "H 2.45 12.32 11.29", "H 2.19 10.58 11.55", "H 0.98 11.15 13.75", "H 1.45 12.84 13.50", "H 3.90 12.09 13.47", "H 3.37 10.44 13.80", "H 2.31 11.22 15.96", "H 2.86 12.87 15.63", "H 4.69 10.42 16.01", "H 5.26 12.04 15.60", "H 4.29 12.92 17.75", "H 3.71 11.31 18.16", "H 6.66 12.06 17.71", "H 6.07 10.45 18.14", "H 5.18 11.34 20.33", "H 6.92 11.68 20.17", "H 5.73 12.97 19.89", "S 2.17 4.68 11.10", "C 3.80 4.56 11.94", "C 3.72 4.83 13.44", "C 5.07 4.55 14.11", "C 5.09 4.85 15.61", "C 6.46 4.57 16.24", "C 6.55 4.92 17.73", "C 7.92 4.59 18.33", "C 8.05 4.95 19.80", "H 4.52 5.23 11.45", "H 4.14 3.53 11.75", "H 2.93 4.21 13.90", "H 3.42 5.89 13.60", "H 5.86 5.14 13.60", "H 5.34 3.49 13.94", "H 4.32 4.25 16.12", "H 4.82 5.91 15.79", "H 6.71 3.50 16.10", "H 7.24 5.14 15.69", "H 6.33 5.99 17.87", "H 5.76 4.37 18.28", "H 8.70 5.12 17.75", "H 8.12 3.51 18.19", "H 7.32 4.40 20.42", "H 9.06 4.73 20.19", "H 7.86 6.03 19.97", "S -0.68 7.72 11.86", "C -0.47 8.11 13.66", "C 0.97 8.02 14.16", "C 1.06 8.34 15.66", "C 2.44 8.08 16.26", "C 2.51 8.42 17.75", "C 3.85 8.10 18.40", "C 3.91 8.49 19.88", "C 5.26 8.16 20.52", "H -1.11 7.40 14.21", "H -0.88 9.12 13.82", "H 1.61 8.71 13.58", "H 1.35 7.00 13.97", "H 0.31 7.75 16.21", "H 0.78 9.40 15.82", "H 3.20 8.67 15.71", "H 2.70 7.02 16.11", "H 2.28 9.49 17.89", "H 1.71 7.87 18.28", "H 4.07 7.02 18.29", "H 4.66 8.63 17.85", "H 3.10 7.97 20.42", "H 3.70 9.57 19.98", "H 6.08 8.69 20.02", "H 5.28 8.44 21.59", "H 5.47 7.08 20.46", "H -0.38 5.14 8.83", "H -2.74 8.58 10.26", "H -1.18 7.70 8.83"]}, "run_times": ["rev-vdW-DF2 relaxation of a molecule in VASP, with the learned potential PET-MAD-S choosing the steps, 2 runs (27 atoms): 268 to 273 s each on 32 vCPUs (AMD EPYC).", "single points of a molecule in VASP, in rev-vdW-DF2, optB88-vdW, BEEF-vdW (27 atoms): 271 s on 32 vCPUs (AMD EPYC).", "single points of a molecule in VASP, in r²SCAN+rVV10 (27 atoms): 659 s on 32 vCPUs (AMD EPYC).", "search over packings with the learned potential PET-MAD-S and D3, 7 runs (75 to 129 atoms): 656 to 1,599 s each on 32 vCPUs (AMD EPYC).", "rev-vdW-DF2 relaxation in VASP, with the learned potential PET-MAD-S choosing the steps, 7 runs (51 to 129 atoms): 385 to 7,602 s each on 32 vCPUs (AMD EPYC).", "rev-vdW-DF2 relaxation in VASP, with the learned potential PET-MAD-S choosing the steps, 4 runs (24 to 48 atoms): 1,128 to 7,629 s each on 16 vCPUs (AMD EPYC, Intel Xeon).", "single points in VASP, in rev-vdW-DF2, optB88-vdW, BEEF-vdW, 2 runs (51 to 129 atoms): 834 to 2,140 s each on 32 vCPUs (AMD EPYC).", "single points in VASP, in r²SCAN+rVV10, 4 runs (24 to 129 atoms): 332 to 6,135 s each on 32 vCPUs (AMD EPYC).", "single points in VASP, in rev-vdW-DF2, with spin, 2 runs (51 to 129 atoms): 439 to 1,451 s each on 32 vCPUs (AMD EPYC).", "single points in VASP, in rev-vdW-DF2, optB88-vdW, BEEF-vdW, 2 runs (24 to 48 atoms): 1,032 to 1,490 s each on 16 vCPUs (AMD EPYC).", "search over packings with the learned potential PET-MAD-S and D3, 7 runs (33 to 51 atoms): 146 to 377 s each on 16 vCPUs (AMD EPYC, Intel Xeon)."]}